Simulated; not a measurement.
{"formula": "CaLa3Co8P8", "space_group": "P4/mmm", "property": "orbital make-up of the electronic states", "method": {"name": "r²SCAN, with Löwdin's projections of the states", "program": "our DFT code", "known_error": "In our tests on 61 crystals, our DFT code and VASP agreed within 0.05 eV on a centre and 1 point on a share nine times in ten, but another choice of orbitals often changes a share by 10 to 60% of itself, and typically moves a centre by 0.1 eV, or by 0.3 for an early metal's d and 0.7 for a metal's p."}, "notes": ["Our DFT code projects the states on free atoms' orbitals, made orthogonal by Löwdin's method, and our own script averages over energy, so counts and shares are approximate.", "A shell's centre is the mean energy of the middle 80% of its filled states, over all its element's atoms, and its marks are the means around their 10% and 90% points. Its count includes its share of the bonds, so a formally empty shell has one too.", "Energies are from the Fermi level, and states are counted down to −12 eV, or −17 for La 5d and P 3p. A shell may have gaps between its marks, so its centre is a mean and needn't be a level. Weight in a distant band can pull a mark far out, and the centre too.", "Densities of states are of both spins, and are converged to about 5%, except beside narrow peaks and in dips. Those at the Fermi level are averaged over about 0.1 eV, so beside a steep edge they take in its tail.", "The rest of the states lies in shells that aren't named, such as most elements' outer s, or in no orbital, as between the atoms. Most metals' empty p shells aren't projected on, so their neighbours' counts and shares take in part of that weight.", "The empty d shell of Ca is projected on for the shares, and not for the counts.", "The d shells of Ca and La are wide enough to take in part of the neighbours' states, so their weight in the filled states and at the Fermi level can be too high.", "The f shell of La is empty in the free atom, so its count is mixed in from other states, and its weight in the filled states and at the Fermi level depends much on the projection.", "The remaining notes are on the crystal's structure and ground state.", "r²SCAN can give a metal moments that are too large, or that the real one lacks, and can choose the wrong order."], "caution": "The crystal's structure or ground state is in some doubt; see the notes after the results.", "structure": {"cell": {"a": 3.818, "c": 21.24}, "sites": [["Ca", "1a", 0, 0, 0], ["La", "1b", 0, 0, 0.5], ["La", "2h", 0.5, 0.5, 0.2427], ["Co", "4i", 0, 0.5, 0.113], ["Co", "4i", 0, 0.5, 0.3711], ["P", "2g", 0, 0, 0.1649], ["P", "2g", 0, 0, 0.3192], ["P", "2h", 0.5, 0.5, 0.0611], ["P", "2h", 0.5, 0.5, 0.4228]], "relaxed_in": "r²SCAN", "starting_structure": "a guess, made by putting other elements into another crystal's structure, and relaxing or resizing it with learned potentials"}, "values": {"filled_shells": {"La 5d": {"electrons_per_atom": 2.2, "centre_eV": null, "lower_mark_eV": null, "upper_mark_eV": -0.3}, "La 4f": {"electrons_per_atom": 0.2, "centre_eV": -1.88, "lower_mark_eV": -5.7, "upper_mark_eV": -0.2}, "Co 3d": {"electrons_per_atom": 8.0, "centre_eV": -2.27, "lower_mark_eV": -4.7, "upper_mark_eV": -0.7}, "P 3p": {"electrons_per_atom": 3.7, "centre_eV": -4.54, "lower_mark_eV": -6.3, "upper_mark_eV": -1.9}}, "states_at_the_fermi_level_per_eV_per_atom": 0.53, "mean_states_per_eV_per_atom_in_ranges_from_the_fermi_level": {"−1.5 to 0 eV": 0.89, "−0.3 to 0 eV": 0.63, "0 to 0.3 eV": 0.48, "0 to 1.5 eV": 0.57}, "shares_at_the_fermi_level_percent": {"Co 3d": 48, "P 3p": 20, "La 5d": 18, "La 4f": 3, "Ca 3d": 3, "the rest": 8}, "states_at_the_fermi_level_per_eV_per_atom_of_its_element": {"Ca 3d": 0.28, "La 5d": 0.63, "La 4f": 0.11, "Co 3d": 0.63, "P 3p": 0.26}}, "ground_state": {"method": "r²SCAN", "program": "our DFT code", "energy_above_hull_meV_per_atom": 0, "magnetic_order": "ferrimagnetic", "kind_of_order_is_decided_in_this_method": false}, "notes_on_the_results": {"notes": ["Part of La 5d lies far down, among the s bands, which pull its lower mark down to −9.4 eV, and can pull its centre too, which comes out at −3.03 eV, so neither is given as a value.", "Within 1.5 eV of the Fermi level the density of states, per eV and atom and averaged over about 0.1 eV, is highest (1.58) at the lower end of that range. Within 1.5 eV of the Fermi level it is lowest (0.36) at +0.60 eV.", "The remaining notes are on the crystal's structure and ground state.", "The magnetic order is undecided, since the lowest states are too close to rank with confidence."]}, "run_times": {"this_property": ["Our DFT code, r²SCAN single point with density of states, 2 runs (20 atoms, 243 k-points, 1,156-point k-mesh for the density of states, spin-polarised): 3.7 to 3.9 min each on 16 vCPUs (AMD EPYC).", "Of these, the runs added for the analysis of the shells (methods run: r²SCAN) used 62 vCPU-minutes.", "Of these, the runs added for the analysis of the Fermi level (methods run: r²SCAN) used 59 vCPU-minutes.", "A calculation may also rest on runs that weren't added for it."]}}